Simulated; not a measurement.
{"formula": "InNb4Te8", "space_group": "Imm2", "property": "magnetic ground state among collinear orders", "method": {"name": "r²SCAN+rVV10", "program": "dft", "known_error": "On insulators without a U in our tests, it told rightly whether a magnet has a net moment or is an antiferromagnet in 124 of 135, missed measured ordered moments by 0.4 μB on average, and gave an order to 9 of 22 that really have none. Its competing phases and elements may have used any of our builds. Put on one zero, their energies agreed within 0.13 meV per atom in nine of ten, but about one magnetic run in fifty ended in another state."}, "notes": ["The moments are spins alone, and a site's is that within a sphere whose radius is about 0.4 of its atom's shortest bond.", "A label such as Nb2 counts that element's sites, in the structure's order.", "The values with spin–orbit coupling rest on a further run, with no atom moved and the spins started along c. All the others leave it out."], "caution": "Some of these results are doubtful; see the notes after them.", "structure": {"cell": {"a": 7.908, "b": 8.123, "c": 11.311}, "sites": [["In", "2a", 0, 0, 0], ["Nb", "4c", 0.1903, 0, 0.4118], ["Nb", "4d", 0, 0.2103, 0.6073], ["Te", "4c", 0.2638, 0, 0.6485], ["Te", "4c", 0.2754, 0, 0.1502], ["Te", "4d", 0, 0.2753, 0.3727], ["Te", "4d", 0, 0.2856, 0.8697]], "relaxed_in": "r²SCAN+rVV10", "starting_structure": "a guess, made by putting other elements into another crystal's structure, and relaxing or resizing it with learned potentials"}, "values": {"magnetic_order": "ferromagnetic", "kind_of_order_is_decided_in_this_method": true, "net_moment_μB_per_formula_unit": 1.0, "magnetisation_T": 0.032, "site_moments_μB": {"Nb2": 0.36}, "with_spin_orbit": {"sizes_of_spin_moments_μB": {"Nb": {"from": 0.03, "to": 0.34}}, "net_spin_moment_μB_per_formula_unit": 0.99}, "without_it_on_the_same_k_points": {"sizes_of_spin_moments_μB": {"Nb": {"from": 0.02, "to": 0.35}}, "net_spin_moment_μB_per_formula_unit": 1.0}, "list_of_orders": [{"order": "parallel spins (1.0 μB on Nb)", "energy_meV_per_magnetic_atom": 0}, {"order": "parallel spins (0.5 μB on only half of the Nb)", "energy_meV_per_magnetic_atom": 23}, {"order": "spins opposed in 2/3 of the Nb–Nb pairs at 3.28 Å and 2/3 at 4.77 Å (0.3 μB on Nb)", "energy_meV_per_magnetic_atom": 36}, {"order": "spins opposed in 2/3 of the Nb–Nb pairs at 3.28 Å and none at 4.77 Å (0.3 μB on Nb)", "energy_meV_per_magnetic_atom": 42}]}, "ground_state": {"method": "r²SCAN+rVV10", "program": "dft", "energy_above_hull_meV_per_atom": 0}, "notes_on_the_results": {"notes": ["By their coarse meshes of k-points, the list's energies can be several meV off.", "In a separate calculation of its elastic constants at 0 K, a strain lowered the structure's energy, so it came out mechanically unstable. These values are for it undistorted.", "The crystal's relaxation began in space group F-43m with 13 atoms in the primitive cell, and didn't keep that symmetry.", "This is the lowest state found from six collinear starts. The list's distances and energies, per magnetic atom, are from rougher runs with fewer k-points, on the structure relaxed from parallel spins. With the two compared states relaxed and with the full k-points, the best other state (spins opposed in none of the pairs at 3.28 Å and 2/3 at 4.77 Å) lies 45 meV per magnetic atom higher. The list leaves out further states, from +52 up. The atoms that count as magnetic here are half of the Nb.", "Calculated moments can open a gap as narrow as this crystal's in one that is really a metal, as r²SCAN's do in TaSe₂, though a real gap may also be wider."]}}